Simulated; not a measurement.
{"series": "Thermal ALD from Ni(CH2CHCH2)2 and SiH4 and then H2", "what_changes": "the film or its face", "about": "These values are gathered from the members' own records, and the series may have further members that aren't given here. A pair of members is compared in the methods that have both. The methods disagree on it if two put it in opposite orders, each by more than any stated margin, and it's otherwise too close to tell if one is within that margin. Signs are counted likewise. A percentage is null where the mean size is within the margin. Agreement between methods doesn't show that they're right.", "quantities": [{"quantity": "the lowest temperature at which the precursor by itself goes on depositing its metal, or a carbide, nitride, oxide or phosphide of it, in K", "methods_and_checks": ["Our own mean-field simulations of thermal ALD on one face of the film, every 25 °C from 50 to 650 °C, with rate constants from plane-wave DFT: rev-vdW-DF2's structures and vibrations, and each functional's single points. Doses are 10 Pa of the precursor for 2 s and 100 Pa of each co-reactant for 10 s. optB88-vdW is close kin to rev-vdW-DF2, and RPBE has no dispersion, which can give a molecule a false barrier to landing. The model has only the film's own surface and buries free carbon only where a quantity says so, so it can miss the decomposition that ends a real window. It assumes that by-products never return, so that an uphill cycle can run, that a dose of Si or B limits itself, and that just one layer of a compound film can react in a cycle, and mixes freely. It also assumes that H and a co-reactant's own species don't crowd the precursor's, though in DFT's layers they do. Many windows rest on that, so a note gives rev-vdW-DF2's value with shared crowding where it differs. Each cycle has its own list of steps, whose choice can change a carbon-bearing precursor's growth hundreds of times, and decide whether there is any. A full layer can jam, since a step's products need their whole size in it, which can give a false lack of growth. Growth can be very sensitive to those sizes: making one residue 7% smaller cut one cycle's a hundredfold, and giving fragments that differ only in H their own sizes, in place of one, moved some onsets by over 200 K, in several functionals alike. Growth counts as the film's where it's near its composition, the precursor doesn't go on depositing with its residues, and no one foreign solid stays favoured, with over one atom a nm² of its foreign elements on the face, through all the doses (in unlimited growth, the precursor's) of the last cycle, or of most of the last ones where they swing. One usually is after some dose, so a real film may be impure. Growth doesn't count as self-limited where a longer dose of the precursor, or of a co-reactant with Al or Zn, was found to raise the deposit steeply, to several layers. All four functionals put every checked deposition from a halide, a carbonyl or RuO4 too far uphill, by about half of its enthalpy's mean size, so a lack of growth, or etching, may be false even where they agree. This model missed our pass mark against published processes (70% of each outcome right, and temperatures within 50 K, better than guessing their median and 75% in order). So did an earlier version, whose cases guided its changes. It ran at its own doses, on flat faces, and is fitted to no case, but wasn't built blind to any. Growth counted, self-limited or not, at any temperature that the paper tried, unless one foreign solid stayed favoured. The figures are rev-vdW-DF2's. Its new cases are too few for a pass. Of 6 processes that grew the metal, it grew it in 3, but all of those are just old cases with one more dose. In 6 that grew an oxide or a nitride, it grew no metal, but nothing else either. For 7 precursors, its temperatures of decomposition were a mean 219 K from the published ones (42% of the absolute temperature; +162 K with its sign), or 120 K (23%; +40 K) if their carbon can become graphite, against 85 K for guessing their median. Many of the published ones are only upper bounds, and one is disputed. On the old cases, which are no test of the changes, it grew the metal in 19 of the 24 that did (RPBE in 4, and rev-vdW-DF2 in 2 if every adsorbate crowds every other), and wrongly in 3 of the 11 that didn't. It was off by 78 K (16%; +58 K) in 18 lowest reported temperatures of growth, against 47 K for guessing, and by 267 K (50%; +255 K) in 8 of decomposition, or 126 K (24%; +37 K) with graphite, against 86 K. Temperatures outside 50 to 650 °C count as those ends, and without graphite 9 of the 15 precursors didn't decompose below 650 °C. Most of the processes that grew the metal burn the ligands of Ru, Rh or Ir, and none confirms the model's growth from a chloride, or of a silicide or an aluminide. The model also missed our pass mark on published processes for Co, Cu, Ni, Pt, W and four nitrides, with no silicide or aluminide among them. They were listed beforehand, but the model was then changed after runs on closely related cycles, and a few weren't calculated. In rev-vdW-DF2 it grew the metal in 13 of 15 that did (7 if every adsorbate crowds every other, and 4 in RPBE), though two of those were only a Cu precursor's own decomposition. The count stayed at 13 until more of nitrogen's steps were added, which made it 14, but that came after these results had been seen, so the gain is no test. It grew the metal in just 2 of 12 more that had been set aside as poorer tests. It grew a conducting nitride in 2 of 10 that did, and only from 450 °C. Of 28 that gave an oxide, another nitride or nothing, it wrongly grew the conductor in 11 (4 with that crowding), and nothing in 14. With O₂ or O₃ as the only co-reactant, all 12 processes of Co, Cu, Ni and W really gave oxides, but it gave the metal in 7. It was off by a mean 122 K (23% of the absolute temperature; +89 K with its sign) in 11 lowest reported temperatures of growth, most of all on the nitrides, against 79 K for guessing their median. In 11 temperatures of decomposition, many only bounds and none on Cu or Ni, it was off by 264 K (51%; +264 K), or 135 K (26%; +84 K) with graphite, against 66 K. Those figures count as 650 °C the 2 that didn't grow below that, and the 7 that didn't decompose (1 with graphite)."], "members": [{"member": "NiSi(010)", "note": "With shared crowding, 523 K. Any metal from the precursor by itself grows at this compound face's rates, though it would soon cover the face, so such growth may be false. As the precursor lands, a ligand already lets go of much of its hold on the metal, so its binding includes that, and its first barriers aren't those of the whole molecule. Whether a search finds such a form is partly chance, and can make similar precursors' binding differ by over 2 eV. The precursor's carbon has no sink in the model's main runs, so any that stays shuts the face, and limits the growth by assumption. A lack of deposition by the precursor alone, or a window's upper end, is therefore no sign that it's stable. In the other limit, if its carbon can also become graphite with no barrier, which may be too easy, the precursor alone first goes on depositing at 150 °C in rev-vdW-DF2. Only bare C atoms and chains become graphite, so any other fragments can jam the face, and delay that by over 100 K. Near or below the simulated amounts of Ni*, DFT's layers rebuild the face or react, so their saturation is unsure, and a real face may go on reacting.", "rev-vdW-DF2": 448.0, "r²SCAN+rVV10": 498.0, "optB88-vdW": 473.0, "RPBE": 473.0}, {"member": "NiSi(111)", "note": "With shared crowding, 673 K. Any metal from the precursor by itself grows at this compound face's rates, though it would soon cover the face, so such growth may be false. The precursor's carbon has no sink in the model's main runs, so any that stays shuts the face, and limits the growth by assumption. A lack of deposition by the precursor alone, or a window's upper end, is therefore no sign that it's stable. In the other limit, if its carbon can also become graphite with no barrier, which may be too easy, the precursor alone first goes on depositing at 325 °C in rev-vdW-DF2. Only bare C atoms and chains become graphite, so any other fragments can jam the face, and delay that by over 100 K.", "rev-vdW-DF2": 573.0, "r²SCAN+rVV10": 598.0, "optB88-vdW": 598.0, "RPBE": 648.0}, {"member": "NiSi₂(111)", "note": "With shared crowding, 548 K. Any metal from the precursor by itself grows at this compound face's rates, though it would soon cover the face, so such growth may be false. The precursor's carbon has no sink in the model's main runs, so any that stays shuts the face, and limits the growth by assumption. A lack of deposition by the precursor alone, or a window's upper end, is therefore no sign that it's stable. In the other limit, if its carbon can also become graphite with no barrier, which may be too easy, the precursor alone first goes on depositing at 250 °C in rev-vdW-DF2. Only bare C atoms and chains become graphite, so any other fragments can jam the face, and delay that by over 100 K. Near or below the simulated amounts of Ni* and CH2CHCH2*, DFT's layers rebuild the face or react, so their saturation is unsure, and a real face may go on reacting.", "rev-vdW-DF2": 523.0, "r²SCAN+rVV10": 523.0, "optB88-vdW": 523.0, "RPBE": 498.0}, {"member": "δ-Ni₂Si(100)", "note": "With shared crowding, 323 K. Any metal from the precursor by itself grows at this compound face's rates, though it would soon cover the face, so such growth may be false. As the precursor lands, a ligand already lets go of much of its hold on the metal, so its binding includes that, and its first barriers aren't those of the whole molecule. Whether a search finds such a form is partly chance, and can make similar precursors' binding differ by over 2 eV. The precursor's carbon has no sink in the model's main runs, so any that stays shuts the face, and limits the growth by assumption. A lack of deposition by the precursor alone, or a window's upper end, is therefore no sign that it's stable. In the other limit, if its carbon can also become graphite with no barrier, which may be too easy, the precursor alone first goes on depositing at 125 °C in rev-vdW-DF2. Only bare C atoms and chains become graphite, so any other fragments can jam the face, and delay that by over 100 K.", "rev-vdW-DF2": 398.0, "r²SCAN+rVV10": 423.0, "optB88-vdW": 398.0, "RPBE": 373.0}], "agreement": {"margin": 25.0, "all methods but RPBE": {"on_each_member's_sign": {"agree": 4, "disagree": 0}, "on_each_pair's_order": {"agree": 5, "disagree": 0, "too_close_to_tell": 1}}, "all methods": {"on_each_member's_sign": {"agree": 4, "disagree": 0}, "on_each_pair's_order": {"agree": 5, "disagree": 0, "too_close_to_tell": 1}}, "r²SCAN+rVV10 against rev-vdW-DF2": {"on_each_member's_sign": {"agree": 4, "disagree": 0}, "on_each_pair's_order": {"agree": 5, "disagree": 0, "too_close_to_tell": 1}, "mean_difference": 25.0, "mean_absolute_difference_as_percent_of_the_mean_size": 5.1, "mean_absolute_difference_in_changes_between_members_as_percent_of_their_mean_size": 25.0}, "optB88-vdW against rev-vdW-DF2": {"on_each_member's_sign": {"agree": 4, "disagree": 0}, "on_each_pair's_order": {"agree": 6, "disagree": 0}, "mean_difference": 12.5, "mean_absolute_difference_as_percent_of_the_mean_size": 2.6, "mean_absolute_difference_in_changes_between_members_as_percent_of_their_mean_size": 16.7}, "RPBE against rev-vdW-DF2": {"on_each_member's_sign": {"agree": 4, "disagree": 0}, "on_each_pair's_order": {"agree": 5, "disagree": 0, "too_close_to_tell": 1}, "mean_difference": 12.5, "mean_absolute_difference_as_percent_of_the_mean_size": 7.7, "mean_absolute_difference_in_changes_between_members_as_percent_of_their_mean_size": 58.3}}}, {"quantity": "the lowest temperature at which one dose of the precursor by itself leaves a C atom a nm² in broken ligands, in K", "methods_and_checks": ["Our own mean-field simulations of thermal ALD on one face of the film, every 25 °C from 50 to 650 °C, with rate constants from plane-wave DFT: rev-vdW-DF2's structures and vibrations, and each functional's single points. Doses are 10 Pa of the precursor for 2 s and 100 Pa of each co-reactant for 10 s. optB88-vdW is close kin to rev-vdW-DF2, and RPBE has no dispersion, which can give a molecule a false barrier to landing. The model has only the film's own surface and buries free carbon only where a quantity says so, so it can miss the decomposition that ends a real window. It assumes that by-products never return, so that an uphill cycle can run, that a dose of Si or B limits itself, and that just one layer of a compound film can react in a cycle, and mixes freely. It also assumes that H and a co-reactant's own species don't crowd the precursor's, though in DFT's layers they do. Many windows rest on that, so a note gives rev-vdW-DF2's value with shared crowding where it differs. Each cycle has its own list of steps, whose choice can change a carbon-bearing precursor's growth hundreds of times, and decide whether there is any. A full layer can jam, since a step's products need their whole size in it, which can give a false lack of growth. Growth can be very sensitive to those sizes: making one residue 7% smaller cut one cycle's a hundredfold, and giving fragments that differ only in H their own sizes, in place of one, moved some onsets by over 200 K, in several functionals alike. Growth counts as the film's where it's near its composition, the precursor doesn't go on depositing with its residues, and no one foreign solid stays favoured, with over one atom a nm² of its foreign elements on the face, through all the doses (in unlimited growth, the precursor's) of the last cycle, or of most of the last ones where they swing. One usually is after some dose, so a real film may be impure. Growth doesn't count as self-limited where a longer dose of the precursor, or of a co-reactant with Al or Zn, was found to raise the deposit steeply, to several layers. All four functionals put every checked deposition from a halide, a carbonyl or RuO4 too far uphill, by about half of its enthalpy's mean size, so a lack of growth, or etching, may be false even where they agree. This model missed our pass mark against published processes (70% of each outcome right, and temperatures within 50 K, better than guessing their median and 75% in order). So did an earlier version, whose cases guided its changes. It ran at its own doses, on flat faces, and is fitted to no case, but wasn't built blind to any. Growth counted, self-limited or not, at any temperature that the paper tried, unless one foreign solid stayed favoured. The figures are rev-vdW-DF2's. Its new cases are too few for a pass. Of 6 processes that grew the metal, it grew it in 3, but all of those are just old cases with one more dose. In 6 that grew an oxide or a nitride, it grew no metal, but nothing else either. For 7 precursors, its temperatures of decomposition were a mean 219 K from the published ones (42% of the absolute temperature; +162 K with its sign), or 120 K (23%; +40 K) if their carbon can become graphite, against 85 K for guessing their median. Many of the published ones are only upper bounds, and one is disputed. On the old cases, which are no test of the changes, it grew the metal in 19 of the 24 that did (RPBE in 4, and rev-vdW-DF2 in 2 if every adsorbate crowds every other), and wrongly in 3 of the 11 that didn't. It was off by 78 K (16%; +58 K) in 18 lowest reported temperatures of growth, against 47 K for guessing, and by 267 K (50%; +255 K) in 8 of decomposition, or 126 K (24%; +37 K) with graphite, against 86 K. Temperatures outside 50 to 650 °C count as those ends, and without graphite 9 of the 15 precursors didn't decompose below 650 °C. Most of the processes that grew the metal burn the ligands of Ru, Rh or Ir, and none confirms the model's growth from a chloride, or of a silicide or an aluminide. The model also missed our pass mark on published processes for Co, Cu, Ni, Pt, W and four nitrides, with no silicide or aluminide among them. They were listed beforehand, but the model was then changed after runs on closely related cycles, and a few weren't calculated. In rev-vdW-DF2 it grew the metal in 13 of 15 that did (7 if every adsorbate crowds every other, and 4 in RPBE), though two of those were only a Cu precursor's own decomposition. The count stayed at 13 until more of nitrogen's steps were added, which made it 14, but that came after these results had been seen, so the gain is no test. It grew the metal in just 2 of 12 more that had been set aside as poorer tests. It grew a conducting nitride in 2 of 10 that did, and only from 450 °C. Of 28 that gave an oxide, another nitride or nothing, it wrongly grew the conductor in 11 (4 with that crowding), and nothing in 14. With O₂ or O₃ as the only co-reactant, all 12 processes of Co, Cu, Ni and W really gave oxides, but it gave the metal in 7. It was off by a mean 122 K (23% of the absolute temperature; +89 K with its sign) in 11 lowest reported temperatures of growth, most of all on the nitrides, against 79 K for guessing their median. In 11 temperatures of decomposition, many only bounds and none on Cu or Ni, it was off by 264 K (51%; +264 K), or 135 K (26%; +84 K) with graphite, against 66 K. Those figures count as 650 °C the 2 that didn't grow below that, and the 7 that didn't decompose (1 with graphite)."], "members": [{"member": "NiSi(010)", "note": "Perhaps lower in rev-vdW-DF2, r²SCAN+rVV10, optB88-vdW and RPBE. With shared crowding, 373 K. Any metal from the precursor by itself grows at this compound face's rates, though it would soon cover the face, so such growth may be false. As the precursor lands, a ligand already lets go of much of its hold on the metal, so its binding includes that, and its first barriers aren't those of the whole molecule. Whether a search finds such a form is partly chance, and can make similar precursors' binding differ by over 2 eV. The precursor's carbon has no sink in the model's main runs, so any that stays shuts the face, and limits the growth by assumption. A lack of deposition by the precursor alone, or a window's upper end, is therefore no sign that it's stable. In the other limit, if its carbon can also become graphite with no barrier, which may be too easy, the precursor alone first goes on depositing at 150 °C in rev-vdW-DF2. Only bare C atoms and chains become graphite, so any other fragments can jam the face, and delay that by over 100 K. Near or below the simulated amounts of Ni*, DFT's layers rebuild the face or react, so their saturation is unsure, and a real face may go on reacting.", "rev-vdW-DF2": 323.0, "r²SCAN+rVV10": 323.0, "optB88-vdW": 323.0, "RPBE": 323.0}, {"member": "NiSi(111)", "note": "Perhaps lower in rev-vdW-DF2, r²SCAN+rVV10, optB88-vdW and RPBE. With shared crowding, 548 K. Any metal from the precursor by itself grows at this compound face's rates, though it would soon cover the face, so such growth may be false. The precursor's carbon has no sink in the model's main runs, so any that stays shuts the face, and limits the growth by assumption. A lack of deposition by the precursor alone, or a window's upper end, is therefore no sign that it's stable. In the other limit, if its carbon can also become graphite with no barrier, which may be too easy, the precursor alone first goes on depositing at 325 °C in rev-vdW-DF2. Only bare C atoms and chains become graphite, so any other fragments can jam the face, and delay that by over 100 K.", "rev-vdW-DF2": 323.0, "r²SCAN+rVV10": 323.0, "optB88-vdW": 323.0, "RPBE": 323.0}, {"member": "NiSi₂(111)", "note": "Perhaps lower in rev-vdW-DF2, r²SCAN+rVV10, optB88-vdW and RPBE. With shared crowding, 473 K. Any metal from the precursor by itself grows at this compound face's rates, though it would soon cover the face, so such growth may be false. The precursor's carbon has no sink in the model's main runs, so any that stays shuts the face, and limits the growth by assumption. A lack of deposition by the precursor alone, or a window's upper end, is therefore no sign that it's stable. In the other limit, if its carbon can also become graphite with no barrier, which may be too easy, the precursor alone first goes on depositing at 250 °C in rev-vdW-DF2. Only bare C atoms and chains become graphite, so any other fragments can jam the face, and delay that by over 100 K. Near or below the simulated amounts of Ni* and CH2CHCH2*, DFT's layers rebuild the face or react, so their saturation is unsure, and a real face may go on reacting.", "rev-vdW-DF2": 323.0, "r²SCAN+rVV10": 323.0, "optB88-vdW": 323.0, "RPBE": 323.0}, {"member": "δ-Ni₂Si(100)", "note": "Perhaps lower in rev-vdW-DF2, r²SCAN+rVV10, optB88-vdW and RPBE. Any metal from the precursor by itself grows at this compound face's rates, though it would soon cover the face, so such growth may be false. As the precursor lands, a ligand already lets go of much of its hold on the metal, so its binding includes that, and its first barriers aren't those of the whole molecule. Whether a search finds such a form is partly chance, and can make similar precursors' binding differ by over 2 eV. The precursor's carbon has no sink in the model's main runs, so any that stays shuts the face, and limits the growth by assumption. A lack of deposition by the precursor alone, or a window's upper end, is therefore no sign that it's stable. In the other limit, if its carbon can also become graphite with no barrier, which may be too easy, the precursor alone first goes on depositing at 125 °C in rev-vdW-DF2. Only bare C atoms and chains become graphite, so any other fragments can jam the face, and delay that by over 100 K.", "rev-vdW-DF2": 323.0, "r²SCAN+rVV10": 323.0, "optB88-vdW": 323.0, "RPBE": 323.0}], "agreement": {"margin": 25.0, "all methods but RPBE": {"on_each_member's_sign": {"agree": 4, "disagree": 0}, "on_each_pair's_order": {"agree": 0, "disagree": 0, "too_close_to_tell": 6}}, "all methods": {"on_each_member's_sign": {"agree": 4, "disagree": 0}, "on_each_pair's_order": {"agree": 0, "disagree": 0, "too_close_to_tell": 6}}, "r²SCAN+rVV10 against rev-vdW-DF2": {"on_each_member's_sign": {"agree": 4, "disagree": 0}, "on_each_pair's_order": {"agree": 0, "disagree": 0, "too_close_to_tell": 6}, "mean_difference": 0.0, "mean_absolute_difference_as_percent_of_the_mean_size": 0.0, "mean_absolute_difference_in_changes_between_members_as_percent_of_their_mean_size": null}, "optB88-vdW against rev-vdW-DF2": {"on_each_member's_sign": {"agree": 4, "disagree": 0}, "on_each_pair's_order": {"agree": 0, "disagree": 0, "too_close_to_tell": 6}, "mean_difference": 0.0, "mean_absolute_difference_as_percent_of_the_mean_size": 0.0, "mean_absolute_difference_in_changes_between_members_as_percent_of_their_mean_size": null}, "RPBE against rev-vdW-DF2": {"on_each_member's_sign": {"agree": 4, "disagree": 0}, "on_each_pair's_order": {"agree": 0, "disagree": 0, "too_close_to_tell": 6}, "mean_difference": 0.0, "mean_absolute_difference_as_percent_of_the_mean_size": 0.0, "mean_absolute_difference_in_changes_between_members_as_percent_of_their_mean_size": null}}}, {"quantity": "the lowest temperature at which the precursor by itself goes on depositing if its carbon can also become graphite with no barrier, in K", "methods_and_checks": ["Our own mean-field simulations of thermal ALD on one face of the film, every 25 °C from 50 to 650 °C, with rate constants from plane-wave DFT: rev-vdW-DF2's structures and vibrations, and each functional's single points. Doses are 10 Pa of the precursor for 2 s and 100 Pa of each co-reactant for 10 s. optB88-vdW is close kin to rev-vdW-DF2, and RPBE has no dispersion, which can give a molecule a false barrier to landing. The model has only the film's own surface and buries free carbon only where a quantity says so, so it can miss the decomposition that ends a real window. It assumes that by-products never return, so that an uphill cycle can run, that a dose of Si or B limits itself, and that just one layer of a compound film can react in a cycle, and mixes freely. It also assumes that H and a co-reactant's own species don't crowd the precursor's, though in DFT's layers they do. Many windows rest on that, so a note gives rev-vdW-DF2's value with shared crowding where it differs. Each cycle has its own list of steps, whose choice can change a carbon-bearing precursor's growth hundreds of times, and decide whether there is any. A full layer can jam, since a step's products need their whole size in it, which can give a false lack of growth. Growth can be very sensitive to those sizes: making one residue 7% smaller cut one cycle's a hundredfold, and giving fragments that differ only in H their own sizes, in place of one, moved some onsets by over 200 K, in several functionals alike. Growth counts as the film's where it's near its composition, the precursor doesn't go on depositing with its residues, and no one foreign solid stays favoured, with over one atom a nm² of its foreign elements on the face, through all the doses (in unlimited growth, the precursor's) of the last cycle, or of most of the last ones where they swing. One usually is after some dose, so a real film may be impure. Growth doesn't count as self-limited where a longer dose of the precursor, or of a co-reactant with Al or Zn, was found to raise the deposit steeply, to several layers. All four functionals put every checked deposition from a halide, a carbonyl or RuO4 too far uphill, by about half of its enthalpy's mean size, so a lack of growth, or etching, may be false even where they agree. This model missed our pass mark against published processes (70% of each outcome right, and temperatures within 50 K, better than guessing their median and 75% in order). So did an earlier version, whose cases guided its changes. It ran at its own doses, on flat faces, and is fitted to no case, but wasn't built blind to any. Growth counted, self-limited or not, at any temperature that the paper tried, unless one foreign solid stayed favoured. The figures are rev-vdW-DF2's. Its new cases are too few for a pass. Of 6 processes that grew the metal, it grew it in 3, but all of those are just old cases with one more dose. In 6 that grew an oxide or a nitride, it grew no metal, but nothing else either. For 7 precursors, its temperatures of decomposition were a mean 219 K from the published ones (42% of the absolute temperature; +162 K with its sign), or 120 K (23%; +40 K) if their carbon can become graphite, against 85 K for guessing their median. Many of the published ones are only upper bounds, and one is disputed. On the old cases, which are no test of the changes, it grew the metal in 19 of the 24 that did (RPBE in 4, and rev-vdW-DF2 in 2 if every adsorbate crowds every other), and wrongly in 3 of the 11 that didn't. It was off by 78 K (16%; +58 K) in 18 lowest reported temperatures of growth, against 47 K for guessing, and by 267 K (50%; +255 K) in 8 of decomposition, or 126 K (24%; +37 K) with graphite, against 86 K. Temperatures outside 50 to 650 °C count as those ends, and without graphite 9 of the 15 precursors didn't decompose below 650 °C. Most of the processes that grew the metal burn the ligands of Ru, Rh or Ir, and none confirms the model's growth from a chloride, or of a silicide or an aluminide. The model also missed our pass mark on published processes for Co, Cu, Ni, Pt, W and four nitrides, with no silicide or aluminide among them. They were listed beforehand, but the model was then changed after runs on closely related cycles, and a few weren't calculated. In rev-vdW-DF2 it grew the metal in 13 of 15 that did (7 if every adsorbate crowds every other, and 4 in RPBE), though two of those were only a Cu precursor's own decomposition. The count stayed at 13 until more of nitrogen's steps were added, which made it 14, but that came after these results had been seen, so the gain is no test. It grew the metal in just 2 of 12 more that had been set aside as poorer tests. It grew a conducting nitride in 2 of 10 that did, and only from 450 °C. Of 28 that gave an oxide, another nitride or nothing, it wrongly grew the conductor in 11 (4 with that crowding), and nothing in 14. With O₂ or O₃ as the only co-reactant, all 12 processes of Co, Cu, Ni and W really gave oxides, but it gave the metal in 7. It was off by a mean 122 K (23% of the absolute temperature; +89 K with its sign) in 11 lowest reported temperatures of growth, most of all on the nitrides, against 79 K for guessing their median. In 11 temperatures of decomposition, many only bounds and none on Cu or Ni, it was off by 264 K (51%; +264 K), or 135 K (26%; +84 K) with graphite, against 66 K. Those figures count as 650 °C the 2 that didn't grow below that, and the 7 that didn't decompose (1 with graphite)."], "members": [{"member": "NiSi(010)", "note": "With shared crowding, 523 K. Any metal from the precursor by itself grows at this compound face's rates, though it would soon cover the face, so such growth may be false. As the precursor lands, a ligand already lets go of much of its hold on the metal, so its binding includes that, and its first barriers aren't those of the whole molecule. Whether a search finds such a form is partly chance, and can make similar precursors' binding differ by over 2 eV. The precursor's carbon has no sink in the model's main runs, so any that stays shuts the face, and limits the growth by assumption. A lack of deposition by the precursor alone, or a window's upper end, is therefore no sign that it's stable. In the other limit, if its carbon can also become graphite with no barrier, which may be too easy, the precursor alone first goes on depositing at 150 °C in rev-vdW-DF2. Only bare C atoms and chains become graphite, so any other fragments can jam the face, and delay that by over 100 K. Near or below the simulated amounts of Ni*, DFT's layers rebuild the face or react, so their saturation is unsure, and a real face may go on reacting.", "rev-vdW-DF2": 423.0, "r²SCAN+rVV10": 448.0, "optB88-vdW": 423.0, "RPBE": 498.0}, {"member": "NiSi(111)", "note": "With shared crowding, 673 K. Any metal from the precursor by itself grows at this compound face's rates, though it would soon cover the face, so such growth may be false. The precursor's carbon has no sink in the model's main runs, so any that stays shuts the face, and limits the growth by assumption. A lack of deposition by the precursor alone, or a window's upper end, is therefore no sign that it's stable. In the other limit, if its carbon can also become graphite with no barrier, which may be too easy, the precursor alone first goes on depositing at 325 °C in rev-vdW-DF2. Only bare C atoms and chains become graphite, so any other fragments can jam the face, and delay that by over 100 K.", "rev-vdW-DF2": 598.0, "r²SCAN+rVV10": 598.0, "optB88-vdW": 598.0, "RPBE": 623.0}, {"member": "NiSi₂(111)", "note": "With shared crowding, 548 K. Any metal from the precursor by itself grows at this compound face's rates, though it would soon cover the face, so such growth may be false. The precursor's carbon has no sink in the model's main runs, so any that stays shuts the face, and limits the growth by assumption. A lack of deposition by the precursor alone, or a window's upper end, is therefore no sign that it's stable. In the other limit, if its carbon can also become graphite with no barrier, which may be too easy, the precursor alone first goes on depositing at 250 °C in rev-vdW-DF2. Only bare C atoms and chains become graphite, so any other fragments can jam the face, and delay that by over 100 K. Near or below the simulated amounts of Ni* and CH2CHCH2*, DFT's layers rebuild the face or react, so their saturation is unsure, and a real face may go on reacting.", "rev-vdW-DF2": 523.0, "r²SCAN+rVV10": 523.0, "optB88-vdW": 523.0, "RPBE": 498.0}, {"member": "δ-Ni₂Si(100)", "note": "With shared crowding, 323 K. Any metal from the precursor by itself grows at this compound face's rates, though it would soon cover the face, so such growth may be false. As the precursor lands, a ligand already lets go of much of its hold on the metal, so its binding includes that, and its first barriers aren't those of the whole molecule. Whether a search finds such a form is partly chance, and can make similar precursors' binding differ by over 2 eV. The precursor's carbon has no sink in the model's main runs, so any that stays shuts the face, and limits the growth by assumption. A lack of deposition by the precursor alone, or a window's upper end, is therefore no sign that it's stable. In the other limit, if its carbon can also become graphite with no barrier, which may be too easy, the precursor alone first goes on depositing at 125 °C in rev-vdW-DF2. Only bare C atoms and chains become graphite, so any other fragments can jam the face, and delay that by over 100 K.", "rev-vdW-DF2": 398.0, "r²SCAN+rVV10": 423.0, "optB88-vdW": 398.0, "RPBE": 373.0}], "agreement": {"margin": 25.0, "all methods but RPBE": {"on_each_member's_sign": {"agree": 4, "disagree": 0}, "on_each_pair's_order": {"agree": 5, "disagree": 0, "too_close_to_tell": 1}}, "all methods": {"on_each_member's_sign": {"agree": 4, "disagree": 0}, "on_each_pair's_order": {"agree": 4, "disagree": 0, "too_close_to_tell": 2}}, "r²SCAN+rVV10 against rev-vdW-DF2": {"on_each_member's_sign": {"agree": 4, "disagree": 0}, "on_each_pair's_order": {"agree": 5, "disagree": 0, "too_close_to_tell": 1}, "mean_difference": 12.5, "mean_absolute_difference_as_percent_of_the_mean_size": 2.6, "mean_absolute_difference_in_changes_between_members_as_percent_of_their_mean_size": 14.3}, "optB88-vdW against rev-vdW-DF2": {"on_each_member's_sign": {"agree": 4, "disagree": 0}, "on_each_pair's_order": {"agree": 5, "disagree": 0, "too_close_to_tell": 1}, "mean_difference": 0.0, "mean_absolute_difference_as_percent_of_the_mean_size": 0.0, "mean_absolute_difference_in_changes_between_members_as_percent_of_their_mean_size": 0.0}, "RPBE against rev-vdW-DF2": {"on_each_member's_sign": {"agree": 4, "disagree": 0}, "on_each_pair's_order": {"agree": 4, "disagree": 0, "too_close_to_tell": 2}, "mean_difference": 12.5, "mean_absolute_difference_as_percent_of_the_mean_size": 7.7, "mean_absolute_difference_in_changes_between_members_as_percent_of_their_mean_size": 50.0}}}, {"quantity": "the width of the film's window of self-limited growth up to 400 °C, in K (25 for each temperature in it)", "methods_and_checks": ["Our own mean-field simulations of thermal ALD on one face of the film, every 25 °C from 50 to 650 °C, with rate constants from plane-wave DFT: rev-vdW-DF2's structures and vibrations, and each functional's single points. Doses are 10 Pa of the precursor for 2 s and 100 Pa of each co-reactant for 10 s. optB88-vdW is close kin to rev-vdW-DF2, and RPBE has no dispersion, which can give a molecule a false barrier to landing. The model has only the film's own surface and buries free carbon only where a quantity says so, so it can miss the decomposition that ends a real window. It assumes that by-products never return, so that an uphill cycle can run, that a dose of Si or B limits itself, and that just one layer of a compound film can react in a cycle, and mixes freely. It also assumes that H and a co-reactant's own species don't crowd the precursor's, though in DFT's layers they do. Many windows rest on that, so a note gives rev-vdW-DF2's value with shared crowding where it differs. Each cycle has its own list of steps, whose choice can change a carbon-bearing precursor's growth hundreds of times, and decide whether there is any. A full layer can jam, since a step's products need their whole size in it, which can give a false lack of growth. Growth can be very sensitive to those sizes: making one residue 7% smaller cut one cycle's a hundredfold, and giving fragments that differ only in H their own sizes, in place of one, moved some onsets by over 200 K, in several functionals alike. Growth counts as the film's where it's near its composition, the precursor doesn't go on depositing with its residues, and no one foreign solid stays favoured, with over one atom a nm² of its foreign elements on the face, through all the doses (in unlimited growth, the precursor's) of the last cycle, or of most of the last ones where they swing. One usually is after some dose, so a real film may be impure. Growth doesn't count as self-limited where a longer dose of the precursor, or of a co-reactant with Al or Zn, was found to raise the deposit steeply, to several layers. All four functionals put every checked deposition from a halide, a carbonyl or RuO4 too far uphill, by about half of its enthalpy's mean size, so a lack of growth, or etching, may be false even where they agree. This model missed our pass mark against published processes (70% of each outcome right, and temperatures within 50 K, better than guessing their median and 75% in order). So did an earlier version, whose cases guided its changes. It ran at its own doses, on flat faces, and is fitted to no case, but wasn't built blind to any. Growth counted, self-limited or not, at any temperature that the paper tried, unless one foreign solid stayed favoured. The figures are rev-vdW-DF2's. Its new cases are too few for a pass. Of 6 processes that grew the metal, it grew it in 3, but all of those are just old cases with one more dose. In 6 that grew an oxide or a nitride, it grew no metal, but nothing else either. For 7 precursors, its temperatures of decomposition were a mean 219 K from the published ones (42% of the absolute temperature; +162 K with its sign), or 120 K (23%; +40 K) if their carbon can become graphite, against 85 K for guessing their median. Many of the published ones are only upper bounds, and one is disputed. On the old cases, which are no test of the changes, it grew the metal in 19 of the 24 that did (RPBE in 4, and rev-vdW-DF2 in 2 if every adsorbate crowds every other), and wrongly in 3 of the 11 that didn't. It was off by 78 K (16%; +58 K) in 18 lowest reported temperatures of growth, against 47 K for guessing, and by 267 K (50%; +255 K) in 8 of decomposition, or 126 K (24%; +37 K) with graphite, against 86 K. Temperatures outside 50 to 650 °C count as those ends, and without graphite 9 of the 15 precursors didn't decompose below 650 °C. Most of the processes that grew the metal burn the ligands of Ru, Rh or Ir, and none confirms the model's growth from a chloride, or of a silicide or an aluminide. The model also missed our pass mark on published processes for Co, Cu, Ni, Pt, W and four nitrides, with no silicide or aluminide among them. They were listed beforehand, but the model was then changed after runs on closely related cycles, and a few weren't calculated. In rev-vdW-DF2 it grew the metal in 13 of 15 that did (7 if every adsorbate crowds every other, and 4 in RPBE), though two of those were only a Cu precursor's own decomposition. The count stayed at 13 until more of nitrogen's steps were added, which made it 14, but that came after these results had been seen, so the gain is no test. It grew the metal in just 2 of 12 more that had been set aside as poorer tests. It grew a conducting nitride in 2 of 10 that did, and only from 450 °C. Of 28 that gave an oxide, another nitride or nothing, it wrongly grew the conductor in 11 (4 with that crowding), and nothing in 14. With O₂ or O₃ as the only co-reactant, all 12 processes of Co, Cu, Ni and W really gave oxides, but it gave the metal in 7. It was off by a mean 122 K (23% of the absolute temperature; +89 K with its sign) in 11 lowest reported temperatures of growth, most of all on the nitrides, against 79 K for guessing their median. In 11 temperatures of decomposition, many only bounds and none on Cu or Ni, it was off by 264 K (51%; +264 K), or 135 K (26%; +84 K) with graphite, against 66 K. Those figures count as 650 °C the 2 that didn't grow below that, and the 7 that didn't decompose (1 with graphite)."], "members": [{"member": "NiSi(010)", "note": "With shared crowding, 25 K. Any metal from the precursor by itself grows at this compound face's rates, though it would soon cover the face, so such growth may be false. As the precursor lands, a ligand already lets go of much of its hold on the metal, so its binding includes that, and its first barriers aren't those of the whole molecule. Whether a search finds such a form is partly chance, and can make similar precursors' binding differ by over 2 eV. The precursor's carbon has no sink in the model's main runs, so any that stays shuts the face, and limits the growth by assumption. A lack of deposition by the precursor alone, or a window's upper end, is therefore no sign that it's stable. In the other limit, if its carbon can also become graphite with no barrier, which may be too easy, the precursor alone first goes on depositing at 150 °C in rev-vdW-DF2. Only bare C atoms and chains become graphite, so any other fragments can jam the face, and delay that by over 100 K. Growth counts as self-limited at 300 to 325 °C in RPBE, though it's unlimited at a lower temperature. Only thresholds tell the two apart, so it may still rise in step with the dose. Near or below the simulated amounts of Ni*, DFT's layers rebuild the face or react, so their saturation is unsure, and a real face may go on reacting.", "rev-vdW-DF2": 0.0, "r²SCAN+rVV10": 0.0, "optB88-vdW": 25.0, "RPBE": 25.0}, {"member": "NiSi(111)", "note": "Any metal from the precursor by itself grows at this compound face's rates, though it would soon cover the face, so such growth may be false. The precursor's carbon has no sink in the model's main runs, so any that stays shuts the face, and limits the growth by assumption. A lack of deposition by the precursor alone, or a window's upper end, is therefore no sign that it's stable. In the other limit, if its carbon can also become graphite with no barrier, which may be too easy, the precursor alone first goes on depositing at 325 °C in rev-vdW-DF2. Only bare C atoms and chains become graphite, so any other fragments can jam the face, and delay that by over 100 K. Growth counts as self-limited at 350 to 375 °C in rev-vdW-DF2; 350 °C in r²SCAN+rVV10, but may not be saturated, since at up to 100 K less the deposit rises steeply with a longer dose. In rev-vdW-DF2 at 375 to 400 °C a dose converts or removes nearly all of the main solid in the one layer within reach, so with a deeper reach it might go on.", "rev-vdW-DF2": 0.0, "r²SCAN+rVV10": 0.0, "optB88-vdW": 0.0, "RPBE": 0.0}, {"member": "NiSi₂(111)", "note": "Any metal from the precursor by itself grows at this compound face's rates, though it would soon cover the face, so such growth may be false. The precursor's carbon has no sink in the model's main runs, so any that stays shuts the face, and limits the growth by assumption. A lack of deposition by the precursor alone, or a window's upper end, is therefore no sign that it's stable. In the other limit, if its carbon can also become graphite with no barrier, which may be too easy, the precursor alone first goes on depositing at 250 °C in rev-vdW-DF2. Only bare C atoms and chains become graphite, so any other fragments can jam the face, and delay that by over 100 K. At 225 °C in RPBE, where no growth is given, Ni starts to deposit within 200 more cycles, though perhaps not as the pure film. A functional was run so long at one temperature at most, so growth may start late at others too. Near or below the simulated amounts of Ni* and CH2CHCH2*, DFT's layers rebuild the face or react, so their saturation is unsure, and a real face may go on reacting.", "rev-vdW-DF2": 0.0, "r²SCAN+rVV10": 0.0, "optB88-vdW": 0.0, "RPBE": 0.0}, {"member": "δ-Ni₂Si(100)", "note": "Any metal from the precursor by itself grows at this compound face's rates, though it would soon cover the face, so such growth may be false. As the precursor lands, a ligand already lets go of much of its hold on the metal, so its binding includes that, and its first barriers aren't those of the whole molecule. Whether a search finds such a form is partly chance, and can make similar precursors' binding differ by over 2 eV. The precursor's carbon has no sink in the model's main runs, so any that stays shuts the face, and limits the growth by assumption. A lack of deposition by the precursor alone, or a window's upper end, is therefore no sign that it's stable. In the other limit, if its carbon can also become graphite with no barrier, which may be too easy, the precursor alone first goes on depositing at 125 °C in rev-vdW-DF2. Only bare C atoms and chains become graphite, so any other fragments can jam the face, and delay that by over 100 K. Growth counts as self-limited at 175 °C in r²SCAN+rVV10; 200 °C in optB88-vdW, but may not be saturated, since at up to 100 K less the deposit rises steeply with a longer dose. In rev-vdW-DF2 at 175 to 300 °C a dose converts or removes nearly all of the main solid in the one layer within reach, so with a deeper reach it might go on. Near or below the simulated amounts of Si*, DFT's layers rebuild the face or react, so their saturation is unsure, and a real face may go on reacting.", "rev-vdW-DF2": 0.0, "r²SCAN+rVV10": 0.0, "optB88-vdW": 0.0, "RPBE": 0.0}], "agreement": {"margin": 25.0, "all methods but RPBE": {"on_each_member's_sign": {"agree": 0, "disagree": 0, "too_close_to_tell": 4}, "on_each_pair's_order": {"agree": 0, "disagree": 0, "too_close_to_tell": 6}}, "all methods": {"on_each_member's_sign": {"agree": 0, "disagree": 0, "too_close_to_tell": 4}, "on_each_pair's_order": {"agree": 0, "disagree": 0, "too_close_to_tell": 6}}, "r²SCAN+rVV10 against rev-vdW-DF2": {"on_each_member's_sign": {"agree": 0, "disagree": 0, "too_close_to_tell": 4}, "on_each_pair's_order": {"agree": 0, "disagree": 0, "too_close_to_tell": 6}, "mean_difference": 0.0, "mean_absolute_difference_as_percent_of_the_mean_size": null, "mean_absolute_difference_in_changes_between_members_as_percent_of_their_mean_size": null}, "optB88-vdW against rev-vdW-DF2": {"on_each_member's_sign": {"agree": 0, "disagree": 0, "too_close_to_tell": 4}, "on_each_pair's_order": {"agree": 0, "disagree": 0, "too_close_to_tell": 6}, "mean_difference": 6.25, "mean_absolute_difference_as_percent_of_the_mean_size": null, "mean_absolute_difference_in_changes_between_members_as_percent_of_their_mean_size": null}, "RPBE against rev-vdW-DF2": {"on_each_member's_sign": {"agree": 0, "disagree": 0, "too_close_to_tell": 4}, "on_each_pair's_order": {"agree": 0, "disagree": 0, "too_close_to_tell": 6}, "mean_difference": 6.25, "mean_absolute_difference_as_percent_of_the_mean_size": null, "mean_absolute_difference_in_changes_between_members_as_percent_of_their_mean_size": null}}}]}